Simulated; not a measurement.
{"subject": "Segregation of H to the Σ5 (210)[001] symmetric tilt boundary of Au (fcc)", "series": ["Guests at the Σ5 (210)[001] symmetric tilt boundary of Au (fcc), in which the guest changes", "H at the grain boundaries of Au (fcc), in which the boundary changes", "H at the Σ5 (210)[001] symmetric tilt boundary of fcc metals, in which the host changes"], "method": "Plane-wave PAW r²SCAN, at a cutoff of 510 eV, with no spin–orbit coupling, zero-point energy or entropy. The periodic cell has 116 sites and one guest for every 0.76 nm² of the boundary, 8.2 Å from its images. Its size is fixed, and its second boundary, whose atoms are held, is 13.7 Å away. The learned potential PET-MAD proposed forms at the boundary from 82 starts. r²SCAN relaxed 10 of those forms, mostly the likeliest to be lowest. The perfect crystal, in a cell of 108 sites, was searched likewise. The starts had the guest both on sites and in holes, and an atom that it replaces goes to the perfect crystal. The boundary has more symmetry than the whole cell, so some of the forms that were relaxed may be near copies. Only the lowest of any that match is listed. A guest beside a vacancy wasn't tried, and a large one may lie lower there. Relaxations ran to 0.015 eV/Å, looser than the program's default, on 5 k-points with a Gaussian smearing of 0.25 eV. Each energy is a single point on 26 k-points, at a smearing of 0.15 eV, with a search for lower electronic states, extrapolated to no smearing. In those the program solves a few k-points and interpolates to the rest, which isn't its default, and the search's trials take a coarser mesh. The other cells' meshes are about as dense. The other methods are such single points on r²SCAN's lowest structures, scaled to their own volume of Au: PBEsol (480 eV, lengths × 0.9893) and RPBE (480 eV, lengths × 1.0183). Neighbours are an element's atoms up to 1.25 times as far as its nearest. A segregation energy is a form's energy less that of the guest's lowest form in the perfect crystal, so a negative one means that the boundary binds it. Whether the guest would dissolve or precipitate isn't tested.", "known_errors": "In our tests on 14 cases in metals, twice the area moved the lowest segregation energy by 0.04 eV on average (6% of the mean size, and at most 0.20 eV), and the change in the work of separation by 0.05 eV on average (5% of the mean size, and at most 0.39 eV). Harder searches on other potentials found a form over 0.05 eV lower, in the bulk or at the boundary, in none of 40 random cases, and on the faces in 1 of 40.", "lab_check": "This sort missed its lab check, of segregation energies in metals. Differences between guests' enthalpies in one metal were off by 0.43 eV, or 139% of their measured size. The median of three of our higher-energy boundaries stood for a polycrystal. Ours is the lowest site's energy at 0 K, while a measurement is made hot, and averages over many sites.", "clean_boundary": {"method": "r²SCAN", "crystal": "fcc", "sigma": 5, "disorientation_deg": 36.87, "energy_J_m2": 0.393, "excess_volume_A": 0.35, "work_of_separation_J_m2": 1.65, "roomiest_hole_radius_A": 2.23, "roomiest_hole_radius_in_the_bulk_A": 2.06, "repeat_in_coincidence_cells": 4, "found_by": "A search of 22,169 trials on interatomic potentials, ranked by the learned PET-MAD, varied the grains' slide, the boundary's number of atoms and its repeat, at the crystal's composition. r²SCAN relaxed the lowest candidates, and this is the lowest of those that ended soundly, or the simplest that ties with it. Another form lies within 3% of its energy."}, "in_the_perfect_crystal": [{"form": "interstitial", "r²SCAN": {"nearest_site_of_the_clean_cell_A": 1.78, "guest_to_neighbours_A": {"Au": [1.89, 1.89, 1.9, 1.9]}, "guest_Voronoi_volume_A3": 10.7, "largest_move_of_the_host_A": 0.11, "guest_Bader_charge_e": -0.04}}, {"form": "off its site, with one Au site left empty 1.7 Å away", "r²SCAN": {"site_without_the_guest": {"neighbours": "12 Au at a mean 2.92 Å", "Voronoi_volume_A3": 17.5}, "guest_off_that_site_A": 1.7, "guest_to_neighbours_A": {"Au": [1.84, 1.84, 1.85]}, "guest_Voronoi_volume_A3": 14.8, "largest_move_of_the_host_A": 0.07, "guest_Bader_charge_e": -0.03, "above_the_lowest_eV": 0.11}}], "at_the_boundary": [{"form": "interstitial, on the plane", "r²SCAN": {"nearest_site_of_the_clean_cell_A": 1.51, "guest_to_neighbours_A": {"Au": [1.78, 1.81, 1.85]}, "guest_Voronoi_volume_A3": 12.9, "largest_move_of_the_host_A": 0.39, "guest_Bader_charge_e": -0.03, "segregation_energy_eV": -0.38}}, {"form": "interstitial, on the plane", "r²SCAN": {"nearest_site_of_the_clean_cell_A": 1.68, "guest_to_neighbours_A": {"Au": [1.79, 1.8, 2.06]}, "guest_Voronoi_volume_A3": 12.4, "largest_move_of_the_host_A": 0.17, "guest_Bader_charge_e": 0.0, "segregation_energy_eV": -0.3}}, {"form": "interstitial, 0.8 Å from the plane", "r²SCAN": {"nearest_site_of_the_clean_cell_A": 1.65, "guest_to_neighbours_A": {"Au": [1.79, 1.81, 1.86]}, "guest_Voronoi_volume_A3": 12.7, "largest_move_of_the_host_A": 0.21, "guest_Bader_charge_e": -0.02, "segregation_energy_eV": -0.3}}, {"form": "interstitial, 1.7 Å from the plane", "r²SCAN": {"nearest_site_of_the_clean_cell_A": 1.65, "guest_to_neighbours_A": {"Au": [1.79, 1.85, 2.0]}, "guest_Voronoi_volume_A3": 12.2, "largest_move_of_the_host_A": 0.23, "guest_Bader_charge_e": -0.01, "segregation_energy_eV": -0.3}}, {"form": "interstitial, 1.4 Å from the plane", "r²SCAN": {"nearest_site_of_the_clean_cell_A": 1.76, "guest_to_neighbours_A": {"Au": [1.83, 1.87, 1.9]}, "guest_Voronoi_volume_A3": 12.0, "largest_move_of_the_host_A": 0.29, "guest_Bader_charge_e": -0.01, "segregation_energy_eV": -0.29}}], "lowest_form": {"segregation_energy_eV": {"r²SCAN": -0.38, "PBEsol": -0.38, "RPBE": -0.35}, "agreement": "The methods agree on the sign. In r²SCAN, PBEsol and RPBE the boundary binds the guest. They span 0.03 eV, or 8% of the largest."}, "cohesion": {"method": "The cell is parted at the weakest cut that was found for the clean boundary (others may be as weak) by 13 Å of vacuum, with a dipole correction, and relaxed. The change in the work of separation is the guest's energy on the faces less that in its lowest form at the boundary (Rice and Wang's measure), so a positive one strengthens it and a negative one embrittles it. This is ideal brittle parting, with no plasticity, and it matters only as far as the guest gathers there. r²SCAN relaxed 9 of the potential's forms on the faces.", "lab_check": "This sort passed its lab check, of the sign of a guest's effect on cohesion in metals. Most of those measurements are loose, and the size of the change is unchecked.", "with_the_guest_in_its_lowest_form_on_or_just_under_either_face": {"form": "added, 0.8 Å beyond the outermost plane of a face", "r²SCAN": {"guest_to_neighbours_A": {"Au": [1.77, 1.77]}, "largest_move_of_the_host_A": 0.18, "guest_Bader_charge_e": -0.08, "change_in_work_function_eV": 0.06, "segregation_energy_eV": -0.94}, "change_in_work_of_separation_eV_per_guest": {"r²SCAN": -0.56, "PBEsol": -0.55, "RPBE": -0.47}, "at_this_coverage": {"r²SCAN": {"J_m2": -0.12, "percent_of_the_clean_work": -7.1}}, "agreement": "The methods agree on the sign. In r²SCAN, PBEsol and RPBE it lowers the work of separation of the boundary. They span 0.09 eV, or 16% of the largest."}, "with_the_guest_left_where_that_cut_finds_it": "the same form"}, "structure": {"about": "The lowest form at the boundary, relaxed in r²SCAN, in Å, from the guest outwards. The boundary is normal to z.", "cell": [[8.249, 0.0, 0.0], [0.0, 9.223, 0.0], [0.0, 0.0, 27.448]], "atoms": "H 0.00 0.00 0.00; Au -1.18 0.79 -1.08; Au 1.15 0.39 1.34; Au 0.55 -1.66 -0.60; Au 0.42 2.96 0.34; Au -2.58 -1.63 -0.59; Au -1.02 2.01 2.44; Au -0.99 -0.71 3.10; Au 0.97 2.17 -2.36; Au -3.08 0.35 1.27; Au 0.98 -2.52 2.10; Au 3.08 0.34 -1.48; Au 0.98 -0.60 -3.23; Au 3.12 -1.58 0.48; Au -1.05 -2.60 -2.61; Au -2.55 2.96 0.37; Au -1.04 -3.83 0.56; Au 3.05 2.98 -0.62; Au 3.16 2.22 2.13; Au -2.97 -2.47 2.12; Au 1.11 1.23 4.08; Au -1.06 1.19 -4.12; Au 3.14 -0.61 3.13; Au -3.07 -0.60 -3.20; Au -3.12 2.21 -2.38; Au 3.07 -2.40 -2.30; Au 1.03 -4.26 -1.46; Au 1.03 3.97 2.95; Au -1.06 3.92 -3.29; Au 1.05 -1.56 4.90; Au -3.12 1.22 4.08; Au -0.99 -3.46 3.91; Au 3.06 1.24 -4.20; Au 3.17 -4.25 1.23; Au -3.16 -4.24 -1.41; Au -1.05 -1.51 -5.20; Au 1.06 -3.37 -4.27; Au -3.02 4.00 3.00; Au -1.02 0.31 5.87; Au -1.00 3.09 5.02; Au -3.06 -1.57 4.92; Au 3.06 4.04 -3.30; Au 1.00 3.08 -5.14; Au 3.11 -3.40 3.96; Au 1.01 0.31 -6.03; Au 3.08 -1.50 -5.13; Au -3.18 -3.37 -4.24; Au 3.12 3.10 4.93; Au 3.12 0.30 5.89; Au -3.12 3.09 -5.15; Au -3.12 0.31 -6.00; Au 1.05 2.16 6.81; Au -1.01 -2.48 6.72; Au 1.06 -4.32 5.80; Au -1.05 2.15 -6.93; Au 1.02 -2.43 -7.01; Au -1.07 -4.28 -6.06; Au 1.03 -0.61 7.66; Au -3.08 2.16 6.82; Au 3.10 -2.48 6.72; Au -3.07 -4.32 5.80; Au 3.06 2.15 -6.95; Au -1.05 -0.60 -7.94; Au -3.12 -2.44 -7.01; Au 3.07 -4.29 -6.09; Au -3.08 -0.62 7.70; Au 3.07 -0.61 -7.92; Au -1.02 4.00 7.74; Au -1.03 1.24 8.65; Au 1.00 4.02 -7.88; Au 1.01 1.21 -8.80; Au 3.10 3.99 7.72; Au 3.10 1.24 8.65; Au 1.04 -3.42 8.59; Au -3.12 1.21 -8.74; Au -3.11 4.00 -7.91; Au -1.06 -3.36 -8.84; Au -0.98 -1.54 9.48; Au -3.09 -3.41 8.53; Au 1.01 -1.54 -9.78; Au 3.08 -3.35 -8.85; Au 3.04 -1.54 9.46; Au 1.03 3.06 9.57; Au -1.00 3.08 -9.68; Au -3.11 -1.47 -9.83; Au 1.02 0.29 10.44; Au -3.10 3.13 9.62; Au 3.02 3.08 -9.68; Au -1.08 0.30 -10.72; Au -3.10 0.40 10.48; Au 3.10 0.30 -10.72; Au -1.07 -4.31 10.51; Au 1.01 -4.31 -10.65; Au -1.13 2.19 11.44; Au 1.02 -2.52 11.41; Au -3.11 -2.32 11.11; Au 3.11 -4.31 10.51; Au 1.01 2.09 -11.62; Au -3.11 -4.21 -10.69; Au -1.14 -2.42 -11.64; Au -3.11 2.29 -11.32; Au 3.17 2.19 11.44; Au 3.16 -2.42 -11.65; Au -1.00 -0.69 12.27; Au 1.02 -0.64 -12.49; Au 3.03 -0.69 12.27; Au 1.02 3.97 12.28; Au -1.00 3.92 -12.48; Au 1.01 1.32 13.07; Au 3.03 3.93 -12.47; Au -1.59 1.27 -13.33; Au -3.11 -1.13 -13.22; Au -1.59 -3.34 13.13; Au 1.01 -3.29 -13.27; Au -3.11 3.48 13.01; Au 3.61 1.27 -13.33; Au 3.61 -3.34 13.12"}, "run_times": ["relaxations with the learned potential PET-MAD, which propose the guest's sites, 4 runs (108 to 116 atoms): 50 to 412 s each on 16 vCPUs (AMD EPYC, Intel Xeon).", "r²SCAN relaxation, 6 runs (108 to 109 atoms): 115 to 716 s each on 8 vCPUs (AMD EPYC, Intel Xeon).", "r²SCAN single point, with a search for lower electronic states, in the DFT code, 4 runs (108 to 116 atoms): 190 to 1,994 s each on 16 vCPUs (AMD EPYC, AMD EPYC 9755, Intel Xeon).", "PBEsol stresses of the perfect crystal, for its lattice, in the DFT code (1 atoms): 5 s on 16 vCPUs (AMD EPYC).", "PBEsol single point, with a search for lower electronic states, in the DFT code, 2 runs (108 to 109 atoms): 267 to 602 s each on 16 vCPUs (Intel Xeon).", "RPBE stresses of the perfect crystal, for its lattice, in the DFT code (1 atoms): 8 s on 16 vCPUs (AMD EPYC).", "RPBE single point, with a search for lower electronic states, in the DFT code, 2 runs (108 to 109 atoms): 133 to 151 s each on 16 vCPUs (AMD EPYC, Intel Xeon).", "r²SCAN relaxation, 13 runs (116 to 117 atoms): 115 to 738 s each on 16 vCPUs (AMD EPYC, AMD EPYC 9755, Intel Xeon, Intel Xeon 6975P-C, Intel Xeon Platinum 8488C).", "r²SCAN relaxation, 13 runs (115 to 117 atoms): 13 to 31 s each on one H100.", "r²SCAN single point, with a search for lower electronic states, in the DFT code, 9 runs (116 to 117 atoms): 41 to 61 s each on one H100.", "PBEsol single point, with a search for lower electronic states, in the DFT code, 4 runs (116 to 117 atoms): 26 to 35 s each on one H100.", "RPBE single point, with a search for lower electronic states, in the DFT code, 4 runs (116 to 117 atoms): 27 to 45 s each on one H100."]}